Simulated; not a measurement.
{"material": "F-43m ZnS(100) on I4₁/amd In₂S₃(001)", "family": "junctions of semiconductors and insulators", "design": {"substrate": "In2S3", "film": "ZnS", "fit": 1}, "method": "One abrupt interface between two stoichiometric slabs in vacuum, at 0 K, with the film strained to the substrate. Indices are on the axes of each space group's standard setting. Each crystal was relaxed beforehand in r²SCAN+rVV10 in VASP. The learned potential PET-MAD ranked its faces and endings, and with D3 chose the arrangement, and but for magnetic metals and some other magnets set the film's thinning and inner displacements and each slab's far face, which DFT holds as they are. r²SCAN+rVV10 in our DFT code (PAW, 480 eV, dipole correction) relaxed up to 6 Å on each side of the interface, and the same atoms of each slab alone, for up to three pairs of endings. The values are those of the pair with the highest work of separation less the cost of its two cuts, which is the potential's less what the bare slabs gain in DFT. Band edges are those of the unstrained bulk crystals in HSE06, plus any spin–orbit shift from r²SCAN in VASP, lined up by the atoms' potentials in each slab's middle, and followed to the interface along any field there.", "check_against_measurements": {"summary": "The valence offsets were compared with published measurements on 103 pairs, whatever face was measured, and the conduction offsets on 40, many of them derived from measured gaps. They were 0.91 and 0.93 eV off (root mean square). Half of the valence offsets were within 0.38 eV, but 19 missed by over 1 eV, and the worst by 3.9 eV. Sorted afterwards, those with a face that is said to be made neutral by a partly filled plane, or with a warning of a field, did no better than predicting no change, and those with a gap of over 6 eV were about 1.2 eV off. The work and the dipole are unchecked. About a fifth of the library was added after this comparison: most of its magnets, ordered alloys and semimetals, every crystal of over 24 atoms, and those with Pr, Nd or a noble gas.", "properties": {"valence offset": {"bar": "missed, with a mean error in a change of 0.92 eV, against a bar of 0.35 and 1.76 for predicting no change", "least_change_taken_as_resolved": "0.95 eV"}, "conduction offset": {"bar": "missed, with a mean error in a change of 0.70 eV, against a bar of 0.35 and 1.42 for predicting no change", "least_change_taken_as_resolved": "0.95 eV"}}}, "known_limit": "Our DFT code often warns that a k-mesh, which is shifted off Γ, lacks the crystal's symmetry. For 107 bulk crystals with that warning, the HSE06 gaps were within 0.1 eV of VASP's. Its effect on the slabs is untested.", "warnings": ["Only those faces of In₂S₃ that have small cells were tried, so it may have one of lower energy.", "Nothing tests how far the two crystals would react in time, or whether this interface could be grown. Other faces, endings or oxygen contents can give very different values."], "caution": "Some of these results are doubtful; see the notes after them.", "substrate": {"formula": "In2S3", "space_group": "I4_1/amd", "lattice_lengths_A": [7.643, 7.643, 32.488], "face": "(001)", "cells_in_the_ending": 1, "outer_planes_before_relaxing": "In₂S₄, In at 1.3 Å, In₂S₄ at 2.8 Å", "on_the_relaxed_bare_face": "each element's outermost atom lies at a depth of 0.0 Å for S and 0.6 Å for In", "hse06_gap_eV": 1.93, "r2scan_rvv10_gap_without_spin_orbit_coupling_eV": 1.45, "spin_orbit_coupling_included": true, "bare_ionisation_energy_eV": 6.75, "bare_electron_affinity_eV": 4.82}, "film": {"formula": "ZnS", "space_group": "F-43m", "lattice_lengths_A": [5.37, 5.37, 5.37], "face": "(100)", "cells_in_the_ending": 2, "outer_planes_before_relaxing": "Zn, S₂ at 1.3 Å, Zn₂ at 2.7 Å", "on_the_relaxed_bare_face": "each element's outermost atom lies at a depth of 0.0 Å for Zn and 0.2 Å for S", "note": "The lattice lengths are the unstrained crystal's, and the bare levels the strained film's.", "hse06_gap_eV": 3.4, "r2scan_rvv10_gap_without_spin_orbit_coupling_eV": 2.7, "spin_orbit_coupling_included": true, "bare_ionisation_energy_eV": 6.31, "bare_electron_affinity_eV": 2.91}, "fit": "4 cells of ZnS(100) on 1 of In₂S₃(001), with [01-1] along [010], in 58.4 Å² and 116 atoms; the film is strained by +0.6% and +0.6% in the plane and −0.7% along its normal", "values": {"valence_offset_eV": 0.38, "conduction_offset_eV": 1.85, "work_of_separation_J_per_m2": 0.79, "shortest_distance_across_A": 2.42, "interface_dipole_eV": -0.05, "alignment": "staggered (type II), with the lower conduction edge in In₂S₃ and the higher valence edge in ZnS"}, "standard_errors": {}, "definitions": {"valence_offset_eV": "The film's valence edge less the substrate's.", "conduction_offset_eV": "The film's conduction edge less the substrate's.", "work_of_separation_J_per_m2": "The energy to part the interface into two relaxed slabs, with the film still strained.", "shortest_distance_across_A": "The shortest distance between an atom of the substrate and one of the film.", "interface_dipole_eV": "How far joining raises the film's levels against the substrate's, from where a common vacuum level puts them."}, "search": ["the learned potential PET-MAD, with D3's dispersion, relaxed 32 placings of 2 pairs of endings, and has a work of separation of 0.80 J/m² for this one", "In₂S₃ ends, before relaxing and in one cell of its face, in In₂S₄, In at 1.3 Å, In₂S₄ at 2.8 Å", "ZnS(100) is made neutral by a partly filled outer plane, and ends, before relaxing and in 2 cells of its face, in Zn, S₂ at 1.3 Å, Zn₂ at 2.7 Å"], "other_endings": ["in the same DFT with ZnS ending in S, Zn₂ at 1.3 Å, S₂ at 2.7 Å, which ranks 0.83 J/m² behind: valence offset −1.69 eV, conduction offset −0.22 eV, dipole −0.37 eV and work of separation 0.26 J/m², with a bare ionisation energy of 8.07 eV for ZnS and S–In nearest across (its joined cell's furthest atom, of S, moved 0.68 Å)"], "bonding": "shortest distance across 2.42 Å (Zn–S, the film's atom first); contacts within 1.17 times their covalent radii and 0.7 Å of both atoms' shortest: Zn–S 5.1 per nm² at 2.42–2.49 Å, S–In 3.4 per nm² at 2.62 Å", "structure": {"cell_A": [[7.643, 0.0, 0.0], [0.0, 7.643, 0.0], [0.0, 0.0, 53.76]], "symbols": "S S In In S S In S S In In S S In S S In In S S S S In In S S In S S In In S S In S S In In S S S S In In S S In S S In In S S In S S In In S S Zn S S Zn Zn S S Zn Zn S S Zn Zn S S Zn Zn S S Zn Zn S S Zn Zn S S Zn Zn S S Zn Zn S S Zn Zn S S Zn Zn S S Zn Zn S S Zn Zn S S Zn Zn S S Zn", "substrate_atoms": 60, "positions_from_the_learned_potential_A": [[2.12, 3.82, 6.55], [5.52, 3.82, 6.56], [3.82, 5.73, 7.12], [3.82, 1.91, 7.12], [5.58, 7.64, 6.99], [2.06, 7.64, 6.99], [7.64, 3.82, 7.88], [3.82, 5.84, 9.64], [3.82, 1.8, 9.64], [5.81, 0.0, 9.53], [1.83, 7.64, 9.53], [0.0, 1.9, 9.54], [7.64, 5.74, 9.53], [3.82, 3.82, 11.02], [5.8, 0.0, 12.09], [1.84, 0.0, 12.09], [0.0, 1.76, 12.22], [0.0, 5.88, 12.22], [1.74, 3.82, 12.37], [5.9, 3.82, 12.37], [7.64, 2.08, 14.84], [7.64, 5.56, 14.84], [2.06, 3.82, 14.99], [5.58, 3.82, 14.99], [3.82, 5.66, 15.12], [3.82, 1.98, 15.12], [0.0, 0.0, 16.19], [1.96, 3.82, 17.64], [5.68, 3.82, 17.64], [3.82, 5.73, 17.66], [3.82, 1.91, 17.66], [5.68, 7.64, 17.69], [1.96, 7.64, 17.69], [0.0, 3.82, 19.14], [3.82, 5.8, 20.21], [3.82, 1.84, 20.21], [5.58, 0.0, 20.34], [2.06, 0.0, 20.34], [0.0, 1.74, 20.49], [0.0, 5.9, 20.49], [5.9, 7.64, 22.96], [1.74, 7.64, 22.96], [7.64, 2.06, 23.11], [7.64, 5.58, 23.11], [1.84, 3.82, 23.24], [5.8, 3.82, 23.24], [3.82, 0.0, 24.33], [7.64, 1.95, 25.78], [7.64, 5.69, 25.78], [1.87, 3.82, 25.75], [5.76, 3.82, 25.76], [3.81, 5.64, 25.81], [3.81, 2.0, 25.81], [0.09, 0.0, 27.35], [1.97, 3.82, 28.31], [5.62, 3.82, 28.31], [3.77, 5.69, 28.45], [3.77, 1.95, 28.45], [5.55, 7.64, 28.56], [2.1, 0.0, 28.72], [5.82, 5.73, 47.21], [0.29, 5.73, 47.02], [7.53, 1.91, 47.01], [0.09, 7.64, 45.64], [0.09, 3.82, 45.64], [5.82, 3.83, 44.29], [2.0, 3.81, 44.29], [5.82, 5.73, 42.94], [2.0, 5.73, 42.96], [0.09, 5.73, 41.63], [0.09, 1.91, 41.63], [3.91, 3.82, 40.3], [0.09, 3.82, 40.3], [5.82, 3.82, 38.97], [2.0, 3.82, 38.97], [5.82, 5.73, 37.63], [2.0, 5.73, 37.63], [0.09, 5.73, 36.3], [0.09, 1.91, 36.3], [3.85, 3.82, 34.98], [0.15, 3.82, 35.0], [5.84, 3.82, 33.77], [1.99, 3.82, 33.61], [1.91, 1.9, 32.24], [1.9, 5.73, 32.24], [0.06, 5.8, 30.88], [0.07, 1.84, 30.88], [7.62, 3.82, 29.79], [2.0, 1.91, 47.21], [4.11, 1.91, 47.02], [3.71, 5.73, 47.01], [3.91, 3.82, 45.64], [3.91, 7.64, 45.64], [2.0, 0.01, 44.29], [5.82, 7.63, 44.29], [2.0, 1.91, 42.94], [5.82, 1.91, 42.96], [3.91, 1.91, 41.63], [3.91, 5.73, 41.63], [0.09, 7.64, 40.3], [3.91, 7.64, 40.3], [2.0, 7.64, 38.97], [5.82, 7.64, 38.97], [2.0, 1.91, 37.63], [5.82, 1.91, 37.63], [3.91, 1.91, 36.3], [3.91, 5.73, 36.3], [0.1, 7.64, 34.95], [3.9, 7.64, 34.94], [2.0, 7.64, 33.6], [5.82, 7.64, 33.59], [6.0, 5.58, 32.35], [6.0, 2.05, 32.35], [3.96, 2.05, 31.08], [3.95, 5.58, 31.08], [4.81, 7.64, 30.83]], "relaxed_positions_A": [[2.12, 3.82, 6.55], [5.52, 3.82, 6.56], [3.82, 5.73, 7.12], [3.82, 1.91, 7.12], [5.58, 7.64, 6.99], [2.06, 7.64, 6.99], [7.64, 3.82, 7.88], [3.82, 5.84, 9.64], [3.82, 1.8, 9.64], [5.81, 0.0, 9.53], [1.83, 7.64, 9.53], [0.0, 1.9, 9.54], [7.64, 5.74, 9.53], [3.82, 3.82, 11.02], [5.8, 0.0, 12.09], [1.84, 0.0, 12.09], [0.0, 1.76, 12.22], [0.0, 5.88, 12.22], [1.74, 3.82, 12.37], [5.9, 3.82, 12.37], [7.64, 2.08, 14.84], [7.64, 5.56, 14.84], [2.06, 3.82, 14.99], [5.58, 3.82, 14.99], [3.82, 5.66, 15.12], [3.82, 1.98, 15.12], [0.0, 0.0, 16.19], [1.96, 3.82, 17.64], [5.68, 3.82, 17.64], [3.82, 5.73, 17.66], [3.82, 1.91, 17.66], [5.68, 7.64, 17.69], [1.96, 7.64, 17.69], [0.0, 3.82, 19.14], [3.82, 5.8, 20.21], [3.82, 1.84, 20.21], [5.58, 0.0, 20.34], [2.06, 0.0, 20.34], [0.0, 1.74, 20.49], [0.0, 5.9, 20.49], [5.9, 7.64, 22.96], [1.74, 7.64, 22.96], [7.64, 2.06, 23.11], [7.64, 5.58, 23.11], [1.84, 3.82, 23.24], [5.8, 3.82, 23.24], [3.82, -0.0, 24.35], [7.64, 1.94, 25.78], [7.64, 5.7, 25.78], [1.87, 3.82, 25.76], [5.76, 3.82, 25.77], [3.81, 5.64, 25.82], [3.81, 2.01, 25.82], [0.09, -0.0, 27.38], [1.98, 3.82, 28.32], [5.63, 3.82, 28.31], [3.78, 5.69, 28.48], [3.78, 1.96, 28.48], [5.54, 7.64, 28.57], [2.12, -0.0, 28.72], [5.82, 5.73, 47.22], [0.28, 5.73, 47.03], [7.53, 1.91, 47.03], [0.08, 7.64, 45.65], [0.08, 3.82, 45.65], [5.82, 3.83, 44.3], [1.99, 3.81, 44.3], [5.82, 5.73, 42.96], [2.0, 5.73, 42.97], [0.09, 5.73, 41.64], [0.09, 1.91, 41.64], [3.91, 3.82, 40.31], [0.09, 3.82, 40.31], [5.82, 3.82, 38.98], [2.0, 3.82, 38.98], [5.82, 5.73, 37.65], [2.0, 5.73, 37.65], [0.09, 5.73, 36.31], [0.09, 1.91, 36.31], [3.85, 3.82, 34.99], [0.15, 3.82, 35.02], [5.84, 3.82, 33.78], [1.98, 3.82, 33.62], [1.9, 1.91, 32.25], [1.9, 5.73, 32.25], [0.06, 5.81, 30.88], [0.06, 1.83, 30.88], [7.63, 3.82, 29.79], [1.99, 1.91, 47.22], [4.11, 1.91, 47.03], [3.71, 5.73, 47.03], [3.91, 3.82, 45.65], [3.91, 7.64, 45.65], [2.0, 0.01, 44.3], [5.82, 7.63, 44.3], [2.0, 1.91, 42.96], [5.82, 1.91, 42.97], [3.91, 1.91, 41.64], [3.91, 5.73, 41.64], [0.09, 7.64, 40.31], [3.91, 7.64, 40.31], [2.0, 7.64, 38.98], [5.82, 7.64, 38.98], [2.0, 1.91, 37.65], [5.82, 1.91, 37.65], [3.91, 1.91, 36.31], [3.91, 5.73, 36.31], [0.1, 7.64, 34.96], [3.9, 7.64, 34.95], [1.99, 7.64, 33.61], [5.82, 7.64, 33.59], [6.01, 5.58, 32.36], [6.01, 2.06, 32.36], [3.95, 2.06, 31.09], [3.95, 5.58, 31.09], [4.81, 7.64, 30.87]], "largest_force_eV_per_A": 0.034}, "notes_on_the_results": {"warnings": ["ZnS's bare levels, and so the dipole, are those of its partly filled plane, and may be far from a real surface's. So may the line-up, where the crystals hardly bond.", "The joined cell has rearranged, moving an atom of Zn in ZnS by 1.5 Å, and another search could end elsewhere."]}, "run_times": ["structure search with the learned potential PET-MAD and D3 (116 atoms): 188 s on 16 vCPUs (Intel Xeon).", "r²SCAN+rVV10 potentials and edges of a bulk crystal in our DFT code, 2 runs (2 to 40 atoms): 4 to 16 s each on 16 vCPUs (AMD EPYC).", "HSE06 band edges of a bulk crystal in our DFT code (40 atoms): 16 s on 60 vCPUs (AMD EPYC).", "HSE06 band edges of a bulk crystal in our DFT code (2 atoms): 9 s on 16 vCPUs (Intel Xeon).", "r²SCAN+rVV10 relaxation of a slab in our DFT code, 5 runs (56 to 116 atoms): 29 to 113 s each on 16 vCPUs (AMD EPYC, Intel Xeon).", "r²SCAN+rVV10 single point of a slab in our DFT code, 5 runs (56 to 116 atoms): 30 to 302 s each on 16 vCPUs (AMD EPYC, Intel Xeon)."]}